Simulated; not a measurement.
{"material": "Pnma LaYO₃(100) on F-43m CdS(110)", "family": "junctions of semiconductors and insulators", "design": {"substrate": "CdS F-43m", "film": "LaYO3", "fit": 1}, "method": "One abrupt interface between two stoichiometric slabs in vacuum, at 0 K, with the film strained to the substrate. Indices are on the axes of each space group's standard setting. Each crystal was relaxed beforehand in r²SCAN+rVV10 in VASP. The learned potential PET-MAD ranked its faces and endings, and with D3 chose the arrangement, and but for magnetic metals and some other magnets set the film's thinning and inner displacements and each slab's far face, which DFT holds as they are. r²SCAN+rVV10 in our DFT code (PAW, 480 eV, dipole correction) relaxed up to 6 Å on each side of the interface, and the same atoms of each slab alone, for up to three pairs of endings. The values are those of the pair with the highest work of separation less the cost of its two cuts, which is the potential's less what the bare slabs gain in DFT. Band edges are those of the unstrained bulk crystals in HSE06, plus any spin–orbit shift from r²SCAN in VASP, lined up by the atoms' potentials in each slab's middle, and followed to the interface along any field there.", "check_against_measurements": {"summary": "The valence offsets were compared with published measurements on 103 pairs, whatever face was measured, and the conduction offsets on 40, many of them derived from measured gaps. They were 0.91 and 0.93 eV off (root mean square). Half of the valence offsets were within 0.38 eV, but 19 missed by over 1 eV, and the worst by 3.9 eV. Sorted afterwards, those with a face that is said to be made neutral by a partly filled plane, or with a warning of a field, did no better than predicting no change, and those with a gap of over 6 eV were about 1.2 eV off. The work and the dipole are unchecked. About a fifth of the library was added after this comparison: most of its magnets, ordered alloys and semimetals, every crystal of over 24 atoms, and those with Pr, Nd or a noble gas.", "properties": {"valence offset": {"bar": "missed, with a mean error in a change of 0.92 eV, against a bar of 0.35 and 1.76 for predicting no change", "least_change_taken_as_resolved": "0.95 eV"}, "conduction offset": {"bar": "missed, with a mean error in a change of 0.70 eV, against a bar of 0.35 and 1.42 for predicting no change", "least_change_taken_as_resolved": "0.95 eV"}}}, "known_limit": "Our DFT code often warns that a k-mesh, which is shifted off Γ, lacks the crystal's symmetry. For 107 bulk crystals with that warning, the HSE06 gaps were within 0.1 eV of VASP's. Its effect on the slabs is untested.", "warnings": ["Nothing tests how far the two crystals would react in time, or whether this interface could be grown. Other faces, endings or oxygen contents can give very different values."], "substrate": {"formula": "CdS", "space_group": "F-43m", "lattice_lengths_A": [5.862, 5.862, 5.862], "face": "(110)", "cells_in_the_ending": 1, "outer_planes_before_relaxing": "CdS, CdS at 2.1 Å", "on_the_relaxed_bare_face": "each element's outermost atom lies at a depth of 0.0 Å for S and 0.7 Å for Cd", "hse06_gap_eV": 2.11, "r2scan_rvv10_gap_without_spin_orbit_coupling_eV": 1.5, "spin_orbit_coupling_included": true, "bare_ionisation_energy_eV": 6.69, "bare_electron_affinity_eV": 4.58}, "film": {"formula": "LaYO3", "space_group": "Pnma", "lattice_lengths_A": [6.075, 8.487, 5.868], "face": "(100)", "cells_in_the_ending": 1, "outer_planes_before_relaxing": "O₂, LaO at 0.8 Å, Y₂ at 1.2 Å, LaO at 1.5 Å", "on_the_relaxed_bare_face": "each element's outermost atom lies at a depth of 0.0 Å for O, 0.6 Å for La and 0.9 Å for Y", "note": "The lattice lengths are the unstrained crystal's, and the bare levels the strained film's.", "hse06_gap_eV": 6.36, "r2scan_rvv10_gap_without_spin_orbit_coupling_eV": 4.99, "spin_orbit_coupling_included": true, "bare_ionisation_energy_eV": 6.62, "bare_electron_affinity_eV": 0.26}, "fit": "1 cell of LaYO₃(100) on 2 of CdS(110), with [001] along [001], in 48.6 Å² and 104 atoms; the film is strained by −0.1% and −2.3% in the plane and +1.0% along its normal", "values": {"valence_offset_eV": -0.66, "conduction_offset_eV": 3.59, "work_of_separation_J_per_m2": 1.16, "shortest_distance_across_A": 2.17, "interface_dipole_eV": -0.74, "alignment": "straddling (type I), with the lower conduction edge in CdS and the higher valence edge in CdS"}, "standard_errors": {}, "definitions": {"valence_offset_eV": "The film's valence edge less the substrate's.", "conduction_offset_eV": "The film's conduction edge less the substrate's.", "work_of_separation_J_per_m2": "The energy to part the interface into two relaxed slabs, with the film still strained.", "shortest_distance_across_A": "The shortest distance between an atom of the substrate and one of the film.", "interface_dipole_eV": "How far joining raises the film's levels against the substrate's, from where a common vacuum level puts them."}, "search": ["the learned potential PET-MAD, with D3's dispersion, relaxed 32 placings, and has a work of separation of 1.21 J/m² for this one", "CdS ends, before relaxing and in one cell of its face, in CdS, CdS at 2.1 Å", "LaYO₃ ends, before relaxing and in one cell of its face, in O₂, LaO at 0.8 Å, Y₂ at 1.2 Å, LaO at 1.5 Å"], "other_endings": [], "bonding": "shortest distance across 2.17 Å (O–Cd, the film's atom first); contacts within 1.17 times their covalent radii and 0.7 Å of both atoms' shortest: O–Cd 4.1 per nm² at 2.17 Å, La–S 4.1 per nm² at 3.02–3.54 Å", "structure": {"cell_A": [[0.0, 5.862, 0.0], [-8.29, 0.0, 0.0], [0.0, 0.0, 53.76]], "symbols": "Cd S Cd S Cd S Cd S Cd S Cd S Cd S Cd S Cd S Cd S Cd S Cd S Cd S Cd S Cd S Cd S Cd S Cd S Cd S Cd S Cd S Cd S O O O La Y Y La O O O O O O La Y Y La O O O O O O La Y Y La O O O O O O La Y Y La O O O O O O La Y Y La O O O O O O La Y Y La O O O", "substrate_atoms": 44, "positions_from_the_learned_potential_A": [[-4.14, 0.44, 7.71], [-2.06, 1.59, 7.06], [-2.07, 2.96, 9.16], [-4.14, 4.42, 9.33], [-4.14, 0.05, 11.39], [-2.07, 1.51, 11.3], [-2.07, 2.93, 13.4], [-4.15, 4.4, 13.4], [-4.15, 0.0, 15.48], [-2.07, 1.47, 15.48], [-2.07, 2.93, 17.55], [-4.15, 4.4, 17.55], [-4.15, 0.0, 19.62], [-2.07, 1.47, 19.62], [-2.07, 2.93, 21.69], [-4.15, 4.4, 21.69], [-4.18, 0.04, 23.7], [-2.08, 1.46, 23.76], [-2.1, 2.96, 25.78], [-4.19, 4.41, 25.77], [-4.04, 0.08, 27.69], [-2.1, 1.7, 27.96], [-8.28, 0.44, 7.71], [-6.21, 1.59, 7.06], [-6.21, 2.96, 9.16], [-8.28, 4.42, 9.33], [-8.29, 0.05, 11.39], [-6.21, 1.51, 11.3], [-6.22, 2.93, 13.4], [0.0, 4.4, 13.4], [0.0, 0.0, 15.48], [-6.22, 1.47, 15.48], [-6.22, 2.93, 17.55], [0.0, 4.4, 17.55], [0.0, 0.0, 19.62], [-6.22, 1.47, 19.62], [-6.22, 2.93, 21.69], [0.0, 4.4, 21.69], [-8.28, 0.04, 23.71], [-6.23, 1.52, 23.82], [-6.24, 2.93, 25.93], [-0.0, 4.41, 25.77], [-0.15, 0.08, 27.7], [-6.24, 1.55, 28.09], [-4.27, 2.08, 46.7], [-8.14, 2.08, 46.7], [-6.21, 5.1, 46.28], [-2.06, 2.81, 46.08], [-8.18, 0.08, 45.81], [-4.24, 0.08, 45.8], [-6.21, 2.92, 45.7], [-2.06, 0.56, 45.6], [-3.54, 4.09, 44.65], [-0.59, 4.09, 44.66], [-4.66, 0.99, 43.92], [-7.77, 0.98, 43.92], [-6.21, 3.65, 43.25], [-2.06, 5.66, 43.16], [-8.27, 2.88, 42.83], [-4.15, 2.88, 42.83], [-6.21, 5.86, 42.44], [-2.06, 2.11, 42.49], [-3.56, 4.66, 41.62], [-0.55, 4.68, 41.62], [-4.7, 1.74, 40.92], [-7.71, 1.73, 40.92], [-6.2, 5.0, 40.12], [-2.06, 2.94, 40.06], [-8.28, 5.78, 39.74], [-4.13, 5.78, 39.74], [-6.2, 2.76, 39.42], [-2.06, 0.7, 39.36], [-3.57, 3.96, 38.56], [-0.55, 3.97, 38.55], [-4.69, 1.04, 37.85], [-7.71, 1.03, 37.85], [-6.2, 3.63, 37.05], [-2.05, 5.7, 36.99], [-8.28, 2.85, 36.67], [-4.13, 2.85, 36.67], [-6.21, 0.01, 36.35], [-2.06, 2.07, 36.29], [-3.56, 4.66, 35.48], [-0.55, 4.68, 35.49], [-4.7, 1.74, 34.79], [-7.71, 1.73, 34.79], [-6.2, 5.03, 33.93], [-2.06, 2.88, 33.71], [-8.28, 5.78, 33.66], [-4.13, 5.79, 33.66], [-6.21, 2.75, 33.25], [-2.06, 0.6, 33.29], [-3.67, 4.01, 32.38], [-0.43, 3.99, 32.4], [-4.68, 1.14, 31.78], [-7.72, 1.14, 31.79], [-6.2, 3.48, 30.93], [-2.08, 5.8, 30.93], [-0.05, 2.92, 30.49], [-4.07, 2.92, 30.49], [-6.21, 5.72, 30.56], [-2.06, 2.22, 30.95], [-3.94, 4.96, 29.64], [-0.2, 4.96, 29.65]], "relaxed_positions_A": [[-4.14, 0.44, 7.71], [-2.06, 1.59, 7.06], [-2.07, 2.96, 9.16], [-4.14, 4.42, 9.33], [-4.14, 0.05, 11.39], [-2.07, 1.51, 11.3], [-2.07, 2.93, 13.4], [-4.15, 4.4, 13.4], [-4.15, 0.0, 15.48], [-2.07, 1.47, 15.48], [-2.07, 2.93, 17.55], [-4.15, 4.4, 17.55], [-4.15, 0.0, 19.62], [-2.07, 1.47, 19.62], [-2.07, 2.93, 21.69], [-4.15, 4.4, 21.69], [-4.18, 0.03, 23.73], [-2.08, 1.45, 23.74], [-2.08, 2.95, 25.78], [-4.18, 4.39, 25.78], [-4.03, 0.07, 27.73], [-2.08, 1.69, 27.94], [-8.28, 0.44, 7.71], [-6.21, 1.59, 7.06], [-6.21, 2.96, 9.16], [-8.28, 4.42, 9.33], [-8.29, 0.05, 11.39], [-6.21, 1.51, 11.3], [-6.22, 2.93, 13.4], [0.0, 4.4, 13.4], [0.0, 0.0, 15.48], [-6.22, 1.47, 15.48], [-6.22, 2.93, 17.55], [0.0, 4.4, 17.55], [0.0, 0.0, 19.62], [-6.22, 1.47, 19.62], [-6.22, 2.93, 21.69], [0.0, 4.4, 21.69], [-8.27, 0.02, 23.73], [-6.22, 1.51, 23.81], [-6.23, 2.9, 25.95], [0.01, 4.39, 25.78], [-0.13, 0.08, 27.73], [-6.22, 1.54, 28.11], [-4.27, 2.08, 46.74], [-8.14, 2.08, 46.74], [-6.21, 5.1, 46.32], [-2.06, 2.8, 46.11], [-8.18, 0.08, 45.84], [-4.24, 0.08, 45.84], [-6.21, 2.91, 45.74], [-2.06, 0.56, 45.64], [-3.54, 4.09, 44.69], [-0.59, 4.09, 44.69], [-4.66, 0.98, 43.96], [-7.77, 0.98, 43.95], [-6.21, 3.64, 43.28], [-2.06, 5.66, 43.2], [-8.27, 2.88, 42.87], [-4.15, 2.88, 42.87], [-6.21, 5.86, 42.48], [-2.06, 2.1, 42.53], [-3.56, 4.66, 41.66], [-0.55, 4.67, 41.66], [-4.7, 1.74, 40.96], [-7.71, 1.73, 40.96], [-6.2, 5.0, 40.16], [-2.06, 2.94, 40.1], [-8.28, 5.78, 39.77], [-4.13, 5.78, 39.78], [-6.2, 2.76, 39.45], [-2.06, 0.69, 39.4], [-3.57, 3.95, 38.6], [-0.55, 3.97, 38.59], [-4.69, 1.03, 37.89], [-7.71, 1.02, 37.89], [-6.2, 3.63, 37.09], [-2.05, 5.69, 37.03], [-8.28, 2.85, 36.71], [-4.13, 2.85, 36.71], [-6.21, 0.0, 36.38], [-2.06, 2.07, 36.33], [-3.56, 4.66, 35.52], [-0.55, 4.67, 35.52], [-4.7, 1.74, 34.82], [-7.71, 1.73, 34.82], [-6.21, 5.03, 33.92], [-2.06, 2.89, 33.79], [-8.28, 5.78, 33.7], [-4.13, 5.78, 33.7], [-6.21, 2.74, 33.29], [-2.06, 0.6, 33.35], [-3.66, 4.02, 32.41], [-0.46, 4.01, 32.41], [-4.67, 1.14, 31.82], [-7.75, 1.14, 31.82], [-6.21, 3.46, 30.94], [-2.07, 5.77, 30.99], [-0.06, 2.91, 30.53], [-4.07, 2.91, 30.52], [-6.21, 5.71, 30.61], [-2.06, 2.2, 30.93], [-3.94, 4.95, 29.67], [-0.2, 4.95, 29.67]], "largest_force_eV_per_A": 0.008}, "run_times": ["structure search with the learned potential PET-MAD and D3 (104 atoms): 139 s on 16 vCPUs (AMD EPYC).", "r²SCAN+rVV10 potentials and edges of a bulk crystal in our DFT code, 2 runs (2 to 20 atoms): 8 to 13 s each on 16 vCPUs (AMD EPYC, Intel Xeon).", "HSE06 band edges of a bulk crystal in our DFT code (2 atoms): 7 s on 16 vCPUs (Intel Xeon).", "HSE06 band edges of a bulk crystal in our DFT code (20 atoms): 29 s on 60 vCPUs (AMD EPYC).", "r²SCAN+rVV10 relaxation of a slab in our DFT code, 3 runs (44 to 104 atoms): 21 to 347 s each on 16 vCPUs (AMD EPYC).", "r²SCAN+rVV10 single point of a slab in our DFT code, 3 runs (44 to 104 atoms): 29 to 126 s each on 16 vCPUs (AMD EPYC)."]}